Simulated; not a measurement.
{"formula": "Ba3SnO", "space_group": "Imma", "property": "orbital make-up of the electronic states", "method": {"name": "r²SCAN+rVV10, with Löwdin's projections of the states", "program": "our DFT code", "known_error": "In our tests on 61 crystals, our DFT code and VASP agreed within 0.05 eV on a centre and 1 point on a share nine times in ten, but another choice of orbitals often changes a share by 10 to 60% of itself, and typically moves a centre by 0.1 eV, or by 0.3 for an early metal's d and 0.7 for a metal's p."}, "notes": ["Our DFT code projects the states on free atoms' orbitals, made orthogonal by Löwdin's method, and our own script averages over energy, so counts and shares are approximate.", "A shell's centre is the mean energy of the middle 80% of its filled states, over all its element's atoms, and its marks are the means around their 10% and 90% points. Its count includes its share of the bonds, so a formally empty shell has one too.", "What a shell has below the lowest energy that is counted, as in the 2s bands of N, O and F, is left out, so its count can be short.", "Energies are from the Fermi level, and states are counted down to −12 eV, or −17 for Ba 5p and Sn 5s. A shell may have gaps between its marks, so its centre is a mean and needn't be a level. Weight in a distant band can pull a mark far out, and the centre too.", "Densities of states are of both spins, and are converged to about 5%, except beside narrow peaks and in dips. Those at the Fermi level are averaged over about 0.1 eV, so beside a steep edge they take in its tail.", "The rest of the states lies in shells that aren't named, such as most elements' outer s, or in no orbital, as between the atoms. Most metals' empty p shells aren't projected on, so their neighbours' counts and shares take in part of that weight.", "The empty d shell of Ba is projected on for the shares, and not for the counts.", "The d shell of Ba is wide enough to take in part of the neighbours' states, so its weight at the Fermi level can be too high.", "These states are calculated without spin–orbit coupling, which would split Ba 5p and Sn 5p."], "caution": "The crystal's structure or ground state is in some doubt; see the notes after the results.", "structure": {"cell": {"a": 7.686, "b": 10.868, "c": 7.695}, "sites": [["Ba", "4e", 0, 0.25, 0.0211], ["Ba", "8g", 0.25, 0.5106, 0.25], ["Sn", "4e", 0, 0.25, 0.5002], ["O", "4a", 0, 0, 0]], "relaxed_in": "r²SCAN+rVV10", "starting_structure": "a guess, made by putting other elements into another crystal's structure, and relaxing or resizing it with learned potentials"}, "values": {"filled_shells": {"Ba 5p": {"electrons_per_atom": 5.9, "centre_eV": -14.14, "lower_mark_eV": -14.7, "upper_mark_eV": -13.7}, "Sn 5s": {"electrons_per_atom": 1.7, "centre_eV": -6.45, "lower_mark_eV": -6.7, "upper_mark_eV": -6.4}, "Sn 5p": {"electrons_per_atom": 4.3, "centre_eV": -1.12, "lower_mark_eV": -1.8, "upper_mark_eV": -0.6}, "O 2p": {"electrons_per_atom": 5.3, "centre_eV": -3.87, "lower_mark_eV": -4.5, "upper_mark_eV": -3.3}}, "states_at_the_fermi_level_per_eV_per_atom": 0.022, "mean_states_per_eV_per_atom_in_ranges_from_the_fermi_level": {"−1.5 to 0 eV": 0.61, "−0.3 to 0 eV": 0.025, "0 to 0.3 eV": 0.082, "0 to 1.5 eV": 0.52}, "shares_at_the_fermi_level_percent": {"Ba 5d": 80, "Sn 5p": 15, "the rest": 5}, "states_at_the_fermi_level_per_eV_per_atom_of_its_element": {"Ba 5d": 0.029, "Sn 5s": 0.0, "Sn 5p": 0.016, "O 2p": 0.0}}, "ground_state": {"method": "r²SCAN+rVV10", "program": "our DFT code", "energy_above_hull_meV_per_atom": 0, "magnetic_order": "none"}, "notes_on_the_results": {"notes": ["Within 1.5 eV of the Fermi level the density of states, per eV and atom and averaged over about 0.1 eV, is highest (1.14) at −0.75 eV. It stays above half of that from −1.48 to −0.58 eV. Within 1.5 eV of the Fermi level it is lowest (0.012) at −0.05 eV.", "The remaining notes are on the crystal's structure and ground state.", "The crystal's relaxation began in space group Pnma with 20 atoms in the primitive cell, and ended within 0.03 Å of the higher symmetry of space group Imma.", "The ground state's bands, in r²SCAN+rVV10, touch or overlap only slightly, and that functional can close a real gap."]}, "run_times": {"this_property": ["Our DFT code, r²SCAN+rVV10 single point with density of states, 2 runs (10 atoms, 6×6×6 k-mesh, 11×11×11 k-mesh for the density of states): 31 to 34 s each on 16 vCPUs (AMD EPYC).", "Of these, the runs added for the analysis of the shells (methods run: r²SCAN+rVV10) used 8.3 vCPU-minutes.", "Of these, the runs added for the analysis of the Fermi level (methods run: r²SCAN+rVV10) used 9.1 vCPU-minutes.", "A calculation may also rest on runs that weren't added for it."]}}